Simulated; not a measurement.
{"series": "Diffusion of the N vacancy along grain boundaries of TiN (rock salt)", "what_changes": "the boundary", "about": "These values are gathered from the members' own records, and the series may have further members that aren't given here. A pair of members is compared in the methods that have both. The methods disagree on it if two put it in opposite orders, each by more than any stated margin, and it's otherwise too close to tell if one is within that margin. Signs are counted likewise. A percentage is null where the mean size is within the margin. Agreement between methods doesn't show that they're right.", "quantities": [{"quantity": "migration barrier in the easiest direction, in eV", "methods_and_checks": ["r²SCAN forms and saddles in the DFT code, from a learned potential's search, with the other methods as single points on those structures, scaled to their own lattices. They're at 0 K, with one defect in a small periodic cell. Each migration barrier counts from the lowest state in its own cell, so a boundary that binds the mover can have a higher one than the crystal and still carry more. A migration barrier leaves out the cost of forming the defect. No antisites were sought. Too few measurements could be compared to pass or fail our migration barriers in conducting compounds. The mean error of r²SCAN was 1.56 eV for 3 loosely measured activation energies of guests in films of TiN (205% of their size, with all of ours too high). Such measurements disagree widely, and a film may have open gaps between its grains."], "members": [{"member": "Σ3 (111)[1-10] symmetric tilt boundary", "r²SCAN": 3.18, "PBEsol": 3.21, "RPBE": 2.81}, {"member": "Σ5 (210)[001] symmetric tilt boundary", "r²SCAN": 2.48, "PBEsol": 2.5, "RPBE": 2.33}, {"member": "Σ5 (310)[001] symmetric tilt boundary", "r²SCAN": 2.51, "PBEsol": 2.41, "RPBE": 2.14}, {"member": "Σ13 (320)[001] symmetric tilt boundary", "r²SCAN": 2.02, "PBEsol": 1.99, "RPBE": 1.77}, {"member": "Σ17 (410)[001] symmetric tilt boundary", "r²SCAN": 1.9, "PBEsol": 1.83, "RPBE": 1.76}, {"member": "Σ13 (510)[001] symmetric tilt boundary", "r²SCAN": 1.63, "PBEsol": 1.63, "RPBE": 1.52}, {"member": "Σ5 (001) twist boundary", "r²SCAN": 2.03, "PBEsol": 1.81, "RPBE": 1.9}, {"member": "Σ3 (112)[1-10] symmetric tilt boundary", "r²SCAN": 2.34, "PBEsol": 2.38, "RPBE": 2.05}, {"member": "Σ9 (221)[1-10] symmetric tilt boundary", "r²SCAN": 1.2, "PBEsol": 1.22, "RPBE": 1.09}, {"member": "Σ7 (321)[-111] symmetric tilt boundary", "r²SCAN": 2.76, "PBEsol": 2.66, "RPBE": 2.22}, {"member": "Σ11 (113)[1-10] symmetric tilt boundary", "r²SCAN": 0.96, "PBEsol": 0.77, "RPBE": 0.78}], "agreement": {"margin": 0.05, "all methods": {"on_each_member's_sign": {"agree": 11, "disagree": 0}, "on_each_pair's_order": {"agree": 49, "disagree": 2, "too_close_to_tell": 4}}, "PBEsol against r²SCAN": {"on_each_member's_sign": {"agree": 11, "disagree": 0}, "on_each_pair's_order": {"agree": 51, "disagree": 0, "too_close_to_tell": 4}, "mean_difference": -0.0545, "mean_absolute_difference_as_percent_of_the_mean_size": 3.6, "mean_absolute_difference_in_changes_between_members_as_percent_of_their_mean_size": 13.3}, "RPBE against r²SCAN": {"on_each_member's_sign": {"agree": 11, "disagree": 0}, "on_each_pair's_order": {"agree": 51, "disagree": 1, "too_close_to_tell": 3}, "mean_difference": -0.24, "mean_absolute_difference_as_percent_of_the_mean_size": 11.5, "mean_absolute_difference_in_changes_between_members_as_percent_of_their_mean_size": 20.1}}}, {"quantity": "segregation energy of the lowest state, in eV (negative where it's bound)", "methods_and_checks": ["r²SCAN forms and saddles in the DFT code, from a learned potential's search, with the other methods as single points on those structures, scaled to their own lattices. They're at 0 K, with one defect in a small periodic cell. Each migration barrier counts from the lowest state in its own cell, so a boundary that binds the mover can have a higher one than the crystal and still carry more. A migration barrier leaves out the cost of forming the defect. No antisites were sought. Too few measurements could be compared to pass or fail our migration barriers in conducting compounds. The mean error of r²SCAN was 1.56 eV for 3 loosely measured activation energies of guests in films of TiN (205% of their size, with all of ours too high). Such measurements disagree widely, and a film may have open gaps between its grains."], "members": [{"member": "Σ3 (111)[1-10] symmetric tilt boundary", "r²SCAN": -0.08, "PBEsol": -0.05, "RPBE": -0.06}, {"member": "Σ5 (210)[001] symmetric tilt boundary", "r²SCAN": -0.01, "PBEsol": -0.01, "RPBE": 0.0}, {"member": "Σ5 (310)[001] symmetric tilt boundary", "r²SCAN": -0.36, "PBEsol": -0.37, "RPBE": -0.3}, {"member": "Σ13 (320)[001] symmetric tilt boundary", "r²SCAN": -0.36, "PBEsol": -0.4, "RPBE": -0.23}, {"member": "Σ17 (410)[001] symmetric tilt boundary", "r²SCAN": 0.09, "PBEsol": 0.13, "RPBE": 0.26}, {"member": "Σ13 (510)[001] symmetric tilt boundary", "r²SCAN": -0.09, "PBEsol": -0.06, "RPBE": 0.0}, {"member": "Σ5 (001) twist boundary", "r²SCAN": -1.1, "PBEsol": -1.06, "RPBE": -0.94}, {"member": "Σ3 (112)[1-10] symmetric tilt boundary", "r²SCAN": -0.43, "PBEsol": -0.44, "RPBE": -0.35}, {"member": "Σ9 (221)[1-10] symmetric tilt boundary", "r²SCAN": -0.27, "PBEsol": -0.26, "RPBE": -0.09}, {"member": "Σ7 (321)[-111] symmetric tilt boundary", "r²SCAN": -0.39, "PBEsol": -0.46, "RPBE": -0.3}, {"member": "Σ11 (113)[1-10] symmetric tilt boundary", "r²SCAN": 0.1, "PBEsol": 0.07, "RPBE": 0.24}], "agreement": {"margin": 0.05, "all methods": {"on_each_member's_sign": {"agree": 8, "disagree": 0, "too_close_to_tell": 3}, "on_each_pair's_order": {"agree": 44, "disagree": 0, "too_close_to_tell": 11}}, "PBEsol against r²SCAN": {"on_each_member's_sign": {"agree": 9, "disagree": 0, "too_close_to_tell": 2}, "on_each_pair's_order": {"agree": 46, "disagree": 0, "too_close_to_tell": 9}, "mean_difference": -0.000909, "mean_absolute_difference_as_percent_of_the_mean_size": 9.5, "mean_absolute_difference_in_changes_between_members_as_percent_of_their_mean_size": 11.4}, "RPBE against r²SCAN": {"on_each_member's_sign": {"agree": 9, "disagree": 0, "too_close_to_tell": 2}, "on_each_pair's_order": {"agree": 46, "disagree": 0, "too_close_to_tell": 9}, "mean_difference": 0.103, "mean_absolute_difference_as_percent_of_the_mean_size": 34.5, "mean_absolute_difference_in_changes_between_members_as_percent_of_their_mean_size": 19.0}}}, {"quantity": "migration barrier in the easiest direction less the perfect crystal's, in eV", "methods_and_checks": ["r²SCAN forms and saddles in the DFT code, from a learned potential's search, with the other methods as single points on those structures, scaled to their own lattices. They're at 0 K, with one defect in a small periodic cell. Each migration barrier counts from the lowest state in its own cell, so a boundary that binds the mover can have a higher one than the crystal and still carry more. A migration barrier leaves out the cost of forming the defect. No antisites were sought. Too few measurements could be compared to pass or fail our migration barriers in conducting compounds. The mean error of r²SCAN was 1.56 eV for 3 loosely measured activation energies of guests in films of TiN (205% of their size, with all of ours too high). Such measurements disagree widely, and a film may have open gaps between its grains."], "members": [{"member": "Σ3 (111)[1-10] symmetric tilt boundary", "r²SCAN": -0.6, "PBEsol": -0.5, "RPBE": -0.52}, {"member": "Σ5 (210)[001] symmetric tilt boundary", "r²SCAN": -1.3, "PBEsol": -1.21, "RPBE": -1.0}, {"member": "Σ5 (310)[001] symmetric tilt boundary", "r²SCAN": -1.27, "PBEsol": -1.3, "RPBE": -1.19}, {"member": "Σ13 (320)[001] symmetric tilt boundary", "r²SCAN": -1.76, "PBEsol": -1.72, "RPBE": -1.56}, {"member": "Σ17 (410)[001] symmetric tilt boundary", "r²SCAN": -1.88, "PBEsol": -1.88, "RPBE": -1.57}, {"member": "Σ13 (510)[001] symmetric tilt boundary", "r²SCAN": -2.15, "PBEsol": -2.08, "RPBE": -1.81}, {"member": "Σ5 (001) twist boundary", "r²SCAN": -1.75, "PBEsol": -1.91, "RPBE": -1.42}, {"member": "Σ3 (112)[1-10] symmetric tilt boundary", "r²SCAN": -1.44, "PBEsol": -1.33, "RPBE": -1.28}, {"member": "Σ9 (221)[1-10] symmetric tilt boundary", "r²SCAN": -2.58, "PBEsol": -2.49, "RPBE": -2.24}, {"member": "Σ7 (321)[-111] symmetric tilt boundary", "r²SCAN": -1.02, "PBEsol": -1.06, "RPBE": -1.11}, {"member": "Σ11 (113)[1-10] symmetric tilt boundary", "r²SCAN": -2.82, "PBEsol": -2.94, "RPBE": -2.55}], "agreement": {"margin": 0.05, "all methods": {"on_each_member's_sign": {"agree": 11, "disagree": 0}, "on_each_pair's_order": {"agree": 49, "disagree": 2, "too_close_to_tell": 4}}, "PBEsol against r²SCAN": {"on_each_member's_sign": {"agree": 11, "disagree": 0}, "on_each_pair's_order": {"agree": 51, "disagree": 0, "too_close_to_tell": 4}, "mean_difference": 0.0136, "mean_absolute_difference_as_percent_of_the_mean_size": 4.6, "mean_absolute_difference_in_changes_between_members_as_percent_of_their_mean_size": 13.7}, "RPBE against r²SCAN": {"on_each_member's_sign": {"agree": 11, "disagree": 0}, "on_each_pair's_order": {"agree": 51, "disagree": 1, "too_close_to_tell": 3}, "mean_difference": 0.211, "mean_absolute_difference_as_percent_of_the_mean_size": 13.5, "mean_absolute_difference_in_changes_between_members_as_percent_of_their_mean_size": 20.2}}}, {"quantity": "activation energy of that mover's dilute flux in the easiest direction less the perfect crystal's, in eV (with the segregation energy counted)", "methods_and_checks": ["r²SCAN forms and saddles in the DFT code, from a learned potential's search, with the other methods as single points on those structures, scaled to their own lattices. They're at 0 K, with one defect in a small periodic cell. Each migration barrier counts from the lowest state in its own cell, so a boundary that binds the mover can have a higher one than the crystal and still carry more. A migration barrier leaves out the cost of forming the defect. No antisites were sought. Too few measurements could be compared to pass or fail our migration barriers in conducting compounds. The mean error of r²SCAN was 1.56 eV for 3 loosely measured activation energies of guests in films of TiN (205% of their size, with all of ours too high). Such measurements disagree widely, and a film may have open gaps between its grains."], "members": [{"member": "Σ3 (111)[1-10] symmetric tilt boundary", "r²SCAN": -0.68, "PBEsol": -0.55, "RPBE": -0.58}, {"member": "Σ5 (210)[001] symmetric tilt boundary", "r²SCAN": -1.31, "PBEsol": -1.23, "RPBE": -1.0}, {"member": "Σ5 (310)[001] symmetric tilt boundary", "r²SCAN": -1.63, "PBEsol": -1.67, "RPBE": -1.48}, {"member": "Σ13 (320)[001] symmetric tilt boundary", "r²SCAN": -2.12, "PBEsol": -2.12, "RPBE": -1.79}, {"member": "Σ17 (410)[001] symmetric tilt boundary", "r²SCAN": -1.79, "PBEsol": -1.75, "RPBE": -1.31}, {"member": "Σ13 (510)[001] symmetric tilt boundary", "r²SCAN": -2.24, "PBEsol": -2.14, "RPBE": -1.81}, {"member": "Σ5 (001) twist boundary", "r²SCAN": -2.85, "PBEsol": -2.96, "RPBE": -2.37}, {"member": "Σ3 (112)[1-10] symmetric tilt boundary", "r²SCAN": -1.87, "PBEsol": -1.77, "RPBE": -1.63}, {"member": "Σ9 (221)[1-10] symmetric tilt boundary", "r²SCAN": -2.84, "PBEsol": -2.75, "RPBE": -2.33}, {"member": "Σ7 (321)[-111] symmetric tilt boundary", "r²SCAN": -1.42, "PBEsol": -1.51, "RPBE": -1.4}, {"member": "Σ11 (113)[1-10] symmetric tilt boundary", "r²SCAN": -2.72, "PBEsol": -2.87, "RPBE": -2.3}], "agreement": {"margin": 0.05, "all methods": {"on_each_member's_sign": {"agree": 11, "disagree": 0}, "on_each_pair's_order": {"agree": 49, "disagree": 3, "too_close_to_tell": 3}}, "PBEsol against r²SCAN": {"on_each_member's_sign": {"agree": 11, "disagree": 0}, "on_each_pair's_order": {"agree": 51, "disagree": 1, "too_close_to_tell": 3}, "mean_difference": 0.0136, "mean_absolute_difference_as_percent_of_the_mean_size": 4.3, "mean_absolute_difference_in_changes_between_members_as_percent_of_their_mean_size": 14.0}, "RPBE against r²SCAN": {"on_each_member's_sign": {"agree": 11, "disagree": 0}, "on_each_pair's_order": {"agree": 50, "disagree": 2, "too_close_to_tell": 3}, "mean_difference": 0.315, "mean_absolute_difference_as_percent_of_the_mean_size": 16.2, "mean_absolute_difference_in_changes_between_members_as_percent_of_their_mean_size": 24.3}}}]}